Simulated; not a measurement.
{"material": "P-3m1 Ge₂Sb₂Te₅(0001) on R-3c Ga₂O₃(0001)", "family": "junctions of semiconductors and insulators", "design": {"substrate": "Ga2O3 R-3c", "film": "Ge2Sb2Te5", "fit": 1}, "method": "One abrupt interface between two stoichiometric slabs in vacuum, at 0 K, with the film strained to the substrate. Indices are on the axes of each space group's standard setting. Each crystal was relaxed beforehand in r²SCAN+rVV10 in VASP. The learned potential PET-MAD ranked its faces and endings, and with D3 chose the arrangement, and but for magnetic metals and some other magnets set the film's thinning and inner displacements and each slab's far face, which DFT holds as they are. r²SCAN+rVV10 in our DFT code (PAW, 480 eV, dipole correction) relaxed up to 6 Å on each side of the interface, and the same atoms of each slab alone, for up to three pairs of endings. The values are those of the pair with the highest work of separation less the cost of its two cuts, which is the potential's less what the bare slabs gain in DFT. Band edges are those of the unstrained bulk crystals in HSE06, plus any spin–orbit shift from r²SCAN in VASP, lined up by the atoms' potentials in each slab's middle, and followed to the interface along any field there.", "check_against_measurements": {"summary": "The valence offsets were compared with published measurements on 103 pairs, whatever face was measured, and the conduction offsets on 40, many of them derived from measured gaps. They were 0.91 and 0.93 eV off (root mean square). Half of the valence offsets were within 0.38 eV, but 19 missed by over 1 eV, and the worst by 3.9 eV. Sorted afterwards, those with a face that is said to be made neutral by a partly filled plane, or with a warning of a field, did no better than predicting no change, and those with a gap of over 6 eV were about 1.2 eV off. The work and the dipole are unchecked. About a fifth of the library was added after this comparison: most of its magnets, ordered alloys and semimetals, every crystal of over 24 atoms, and those with Pr, Nd or a noble gas.", "properties": {"valence offset": {"bar": "missed, with a mean error in a change of 0.92 eV, against a bar of 0.35 and 1.76 for predicting no change", "least_change_taken_as_resolved": "0.95 eV"}, "conduction offset": {"bar": "missed, with a mean error in a change of 0.70 eV, against a bar of 0.35 and 1.42 for predicting no change", "least_change_taken_as_resolved": "0.95 eV"}}}, "known_limit": "Our DFT code often warns that a k-mesh, which is shifted off Γ, lacks the crystal's symmetry. For 107 bulk crystals with that warning, the HSE06 gaps were within 0.1 eV of VASP's. Its effect on the slabs is untested.", "warnings": ["Spin–orbit coupling may close or invert Ge₂Sb₂Te₅'s gap, which these edges don't allow for, so they may be out by a few tenths of an eV.", "Ge₂Sb₂Te₅ is a small ordered cell, which stands for a crystal whose mixed atoms are usually disordered. Its gap and band edges may differ from a random one's by a few tenths of an eV.", "Nothing tests how far the two crystals would react in time, or whether this interface could be grown. Other faces, endings or oxygen contents can give very different values."], "substrate": {"formula": "Ga2O3", "space_group": "R-3c", "lattice_lengths_A": [4.985, 4.985, 13.421], "face": "(0001)", "cells_in_the_ending": 1, "outer_planes_before_relaxing": "Ga, O₃ at 0.8 Å, Ga at 1.6 Å, Ga at 2.2 Å", "on_the_relaxed_bare_face": "each element's outermost atom lies at a depth of 0.0 Å for Ga and 0.1 Å for O", "hse06_gap_eV": 4.63, "r2scan_rvv10_gap_without_spin_orbit_coupling_eV": 3.53, "spin_orbit_coupling_included": true, "bare_ionisation_energy_eV": 7.95, "bare_electron_affinity_eV": 3.31}, "film": {"formula": "Ge2Sb2Te5", "space_group": "P-3m1", "lattice_lengths_A": [4.243, 4.243, 17.33], "face": "(0001)", "cells_in_the_ending": 1, "outer_planes_before_relaxing": "Te, Sb at 1.7 Å", "on_the_relaxed_bare_face": "each element's outermost atom lies at a depth of 0.0 Å for Te, 1.7 Å for Sb and 5.3 Å for Ge", "note": "The lattice lengths are the unstrained crystal's, and the bare levels the strained film's.", "hse06_gap_eV": 0.33, "r2scan_rvv10_gap_without_spin_orbit_coupling_eV": 0.37, "spin_orbit_coupling_included": true, "bare_ionisation_energy_eV": 4.77, "bare_electron_affinity_eV": 4.43}, "fit": "4 cells of Ge₂Sb₂Te₅(0001) on 3 of Ga₂O₃(0001), with [1-210] along [10-10], in 64.6 Å² and 192 atoms; the film is strained by +1.8% and +1.8% in the plane and −1.7% along its normal", "values": {"valence_offset_eV": 2.2, "conduction_offset_eV": -2.1, "work_of_separation_J_per_m2": 0.42, "shortest_distance_across_A": 2.9, "interface_dipole_eV": -0.98, "alignment": "straddling (type I), with the lower conduction edge in Ge₂Sb₂Te₅ and the higher valence edge in Ge₂Sb₂Te₅"}, "standard_errors": {}, "definitions": {"valence_offset_eV": "The film's valence edge less the substrate's.", "conduction_offset_eV": "The film's conduction edge less the substrate's.", "work_of_separation_J_per_m2": "The energy to part the interface into two relaxed slabs, with the film still strained.", "shortest_distance_across_A": "The shortest distance between an atom of the substrate and one of the film.", "interface_dipole_eV": "How far joining raises the film's levels against the substrate's, from where a common vacuum level puts them."}, "search": ["the learned potential PET-MAD, with D3's dispersion, relaxed 32 placings, and has a work of separation of 0.40 J/m² for this one", "Ga₂O₃ ends, before relaxing and in one cell of its face, in Ga, O₃ at 0.8 Å, Ga at 1.6 Å, Ga at 2.2 Å", "Ge₂Sb₂Te₅ ends, before relaxing and in one cell of its face, in Te, Sb at 1.7 Å"], "other_endings": [], "bonding": "shortest distance across 2.90 Å (Te–Ga, the film's atom first); contacts within 1.17 times their covalent radii and 0.7 Å of both atoms' shortest: Te–Ga 3.1 per nm² at 2.90–2.93 Å", "structure": {"cell_A": [[0.0, 8.635, 0.0], [-7.478, -4.318, 0.0], [0.0, 0.0, 64.0]], "symbols": "Ga O O O Ga Ga O O O Ga Ga O O O Ga Ga O O O Ga Ga O O O Ga Ga O O O Ga Ga O O O Ga Ga O O O Ga Ga O O O Ga Ga O O O Ga Ga O O O Ga Ga O O O Ga Ga O O O Ga Ga O O O Ga Ga O O O Ga Ga O O O Ga Ga O O O Ga Ga O O O Ga Ga O O O Ga Ga O O O Ga Ga O O O Ga Ga O O O Ga Ga O O O Ga Ga O O O Ga Te Sb Te Ge Te Ge Te Sb Te Te Sb Te Ge Te Ge Te Sb Te Te Sb Te Ge Te Ge Te Sb Te Te Sb Te Ge Te Ge Te Sb Te Te Sb Te Ge Te Ge Te Sb Te Te Sb Te Ge Te Ge Te Sb Te Te Sb Te Ge Te Ge Te Sb Te Te Sb Te Ge Te Ge Te Sb Te", "substrate_atoms": 120, "positions_from_the_learned_potential_A": [[-4.99, 2.88, 7.07], [-3.22, 2.94, 7.2], [-5.92, 4.38, 7.2], [-0.83, 1.32, 7.2], [-2.49, 1.44, 8.09], [-2.49, 4.32, 8.44], [-1.73, 2.78, 9.44], [-4.03, 1.43, 9.44], [-1.72, 0.11, 9.44], [-4.99, 2.88, 10.3], [-2.49, 1.44, 10.86], [-5.74, 1.57, 11.69], [-3.47, 2.88, 11.69], [-5.74, 4.19, 11.69], [-2.49, 4.32, 12.52], [-4.99, 2.88, 13.1], [-4.23, 1.31, 13.93], [-4.01, 4.32, 13.93], [-1.74, 3.01, 13.93], [-2.49, 1.44, 14.75], [-2.49, 4.32, 15.34], [-3.25, 0.13, 16.17], [-0.98, 1.44, 16.17], [-3.25, 2.75, 16.17], [-4.99, 2.88, 16.99], [-2.49, 1.44, 17.58], [-4.22, 4.19, 18.4], [-6.5, 2.89, 18.4], [-4.23, 1.57, 18.39], [-2.49, 4.31, 19.23], [-4.99, 2.88, 19.8], [-3.25, 2.99, 20.63], [-5.94, 4.33, 20.66], [-0.77, 1.33, 20.64], [-2.49, 1.45, 21.61], [-2.5, 4.31, 22.0], [-1.78, 2.81, 22.87], [-4.04, 1.38, 22.81], [-1.66, 0.13, 22.89], [-4.98, 2.86, 23.19], [-0.0, 2.88, 7.07], [-5.71, -1.38, 7.2], [-0.94, 4.38, 7.2], [-3.32, 5.63, 7.2], [-4.99, 5.76, 8.09], [-4.99, 0.0, 8.44], [-4.22, -1.54, 9.44], [-6.53, -2.88, 9.44], [-4.21, 4.42, 9.44], [-0.0, 2.88, 10.3], [-4.99, -2.88, 10.86], [-0.76, 1.57, 11.69], [-5.97, -1.44, 11.69], [-0.76, 4.19, 11.69], [-4.99, -0.0, 12.52], [-0.0, 2.88, 13.1], [-6.72, -3.01, 13.93], [-6.5, -0.0, 13.93], [-4.23, -1.31, 13.93], [-4.99, 5.76, 14.75], [-4.99, -0.0, 15.34], [-5.74, 4.45, 16.17], [-3.47, 5.76, 16.17], [-5.74, -1.57, 16.17], [-0.0, 2.88, 16.99], [-4.99, 5.76, 17.58], [-6.72, -0.13, 18.39], [-1.51, 2.88, 18.4], [-6.72, -2.75, 18.4], [-4.98, 0.0, 19.21], [-7.48, -1.43, 19.8], [-5.75, -1.34, 20.65], [-0.96, 4.33, 20.65], [-3.27, 5.66, 20.68], [-5.0, -2.88, 21.66], [-4.99, -0.0, 21.96], [-4.26, -1.49, 22.89], [-6.55, -2.92, 22.94], [-4.17, 4.43, 22.9], [-0.02, 2.9, 23.19], [-2.49, 7.2, 7.07], [-0.73, 7.26, 7.2], [-3.43, 0.06, 7.2], [-5.82, 1.32, 7.2], [-0.0, 5.76, 8.09], [-0.0, 0.0, 8.44], [-6.71, 2.78, 9.44], [-1.54, 5.75, 9.44], [-6.7, 0.11, 9.44], [-2.49, -1.44, 10.3], [-0.0, 5.76, 10.86], [-3.25, 5.89, 11.69], [-0.98, 7.2, 11.69], [-3.25, -0.13, 11.69], [-0.0, 8.64, 12.52], [-2.49, 7.2, 13.1], [-1.74, 5.63, 13.93], [-1.51, -0.0, 13.93], [-6.72, 3.01, 13.93], [-0.0, 5.76, 14.75], [-0.0, 8.64, 15.34], [-0.76, 4.45, 16.17], [-5.97, 1.44, 16.17], [-0.76, 7.07, 16.17], [-2.49, 7.2, 16.99], [-0.0, 5.76, 17.58], [-1.73, -0.13, 18.4], [-4.0, -1.43, 18.39], [-1.74, 5.88, 18.4], [-0.0, 0.01, 19.23], [-2.49, 7.19, 19.78], [-0.77, 7.29, 20.68], [-3.43, -0.01, 20.64], [-5.77, 1.33, 20.63], [-7.47, 1.44, 21.65], [-7.46, -4.3, 22.01], [-6.75, 2.82, 22.9], [-1.55, 5.67, 22.93], [-6.64, 0.13, 22.88], [-2.48, 7.19, 22.94], [-1.84, 5.93, 56.93], [-3.09, 3.77, 55.26], [-4.34, 5.93, 53.28], [-1.85, 5.92, 51.64], [-3.09, 3.76, 49.94], [-4.34, 5.92, 48.25], [-1.84, 5.92, 46.61], [-3.09, 3.77, 44.62], [-4.34, 5.92, 42.95], [-1.84, 5.92, 39.9], [-3.09, 3.76, 38.23], [-4.34, 5.92, 36.24], [-1.85, 5.92, 34.6], [-3.09, 3.76, 32.91], [-4.34, 5.92, 31.21], [-1.88, 5.99, 29.55], [-3.18, 3.77, 27.56], [-4.31, 5.91, 25.91], [-5.58, -0.55, 56.93], [-6.83, -2.71, 55.26], [-0.6, 3.77, 53.28], [-5.58, -0.55, 51.64], [-6.83, -2.71, 49.94], [-0.6, 3.76, 48.25], [-5.58, -0.55, 46.61], [-6.83, -2.71, 44.62], [-0.6, 3.76, 42.95], [-5.58, -0.55, 39.9], [-6.83, -2.71, 38.23], [-0.6, 3.76, 36.24], [-5.58, -0.55, 34.6], [-6.83, -2.71, 32.91], [-0.6, 3.76, 31.21], [-5.59, -0.58, 29.59], [-6.83, -2.68, 27.61], [-0.55, 3.72, 25.97], [-1.84, 1.61, 56.93], [-3.09, -0.55, 55.26], [-4.34, 1.61, 53.28], [-1.85, 1.6, 51.64], [-3.09, -0.55, 49.94], [-4.34, 1.61, 48.25], [-1.84, 1.61, 46.61], [-3.09, -0.55, 44.62], [-4.34, 1.61, 42.95], [-1.84, 1.61, 39.9], [-3.09, -0.55, 38.23], [-4.34, 1.61, 36.24], [-1.85, 1.6, 34.6], [-3.09, -0.55, 32.91], [-4.34, 1.61, 31.21], [-1.82, 1.61, 29.59], [-3.01, -0.68, 27.6], [-4.42, 1.76, 25.86], [-5.58, 3.77, 56.93], [-6.83, 1.61, 55.26], [-0.6, 8.08, 53.28], [-5.58, 3.76, 51.64], [-6.83, 1.61, 49.94], [-0.6, 8.08, 48.25], [-5.58, 3.76, 46.61], [-6.83, 1.61, 44.62], [-0.6, 8.08, 42.95], [-5.58, 3.76, 39.9], [-6.83, 1.6, 38.23], [-0.6, 8.08, 36.24], [-5.58, 3.76, 34.6], [-6.83, 1.61, 32.91], [-0.6, 8.08, 31.21], [-5.56, 3.74, 29.59], [-6.77, 1.67, 27.55], [-0.6, 8.04, 25.92]], "relaxed_positions_A": [[-4.99, 2.88, 7.07], [-3.22, 2.94, 7.2], [-5.92, 4.38, 7.2], [-0.83, 1.32, 7.2], [-2.49, 1.44, 8.09], [-2.49, 4.32, 8.44], [-1.73, 2.78, 9.44], [-4.03, 1.43, 9.44], [-1.72, 0.11, 9.44], [-4.99, 2.88, 10.3], [-2.49, 1.44, 10.86], [-5.74, 1.57, 11.69], [-3.47, 2.88, 11.69], [-5.74, 4.19, 11.69], [-2.49, 4.32, 12.52], [-4.99, 2.88, 13.1], [-4.23, 1.31, 13.93], [-4.01, 4.32, 13.93], [-1.74, 3.01, 13.93], [-2.49, 1.44, 14.75], [-2.49, 4.32, 15.34], [-3.25, 0.13, 16.17], [-0.98, 1.44, 16.17], [-3.25, 2.75, 16.17], [-4.99, 2.88, 16.99], [-2.49, 1.44, 17.58], [-4.23, 4.19, 18.4], [-6.51, 2.89, 18.4], [-4.23, 1.57, 18.39], [-2.49, 4.31, 19.23], [-4.99, 2.88, 19.8], [-3.25, 2.99, 20.62], [-5.94, 4.33, 20.66], [-0.77, 1.32, 20.64], [-2.49, 1.44, 21.61], [-2.5, 4.3, 21.99], [-1.77, 2.8, 22.86], [-4.04, 1.37, 22.8], [-1.66, 0.13, 22.88], [-4.98, 2.86, 23.19], [-0.0, 2.88, 7.07], [-5.71, -1.38, 7.2], [-0.94, 4.38, 7.2], [-3.32, 5.63, 7.2], [-4.99, 5.76, 8.09], [-4.99, 0.0, 8.44], [-4.22, -1.54, 9.44], [-6.53, -2.88, 9.44], [-4.21, 4.42, 9.44], [-0.0, 2.88, 10.3], [-4.99, -2.88, 10.86], [-0.76, 1.57, 11.69], [-5.97, -1.44, 11.69], [-0.76, 4.19, 11.69], [-4.99, 0.0, 12.52], [0.0, 2.88, 13.1], [-6.72, -3.01, 13.93], [-6.5, 0.0, 13.93], [-4.23, -1.31, 13.93], [-4.99, 5.76, 14.75], [-4.99, 0.0, 15.34], [-5.74, 4.45, 16.17], [-3.47, 5.76, 16.17], [-5.74, -1.57, 16.17], [0.0, 2.88, 16.99], [-4.99, 5.76, 17.58], [-6.72, -0.13, 18.39], [-1.51, 2.88, 18.39], [-6.72, -2.75, 18.4], [-4.99, 0.0, 19.21], [-7.48, -1.43, 19.8], [-5.74, -1.35, 20.64], [-0.96, 4.33, 20.64], [-3.27, 5.66, 20.68], [-5.0, -2.88, 21.66], [-4.99, -0.01, 21.96], [-4.26, -1.49, 22.88], [-6.55, -2.92, 22.92], [-4.16, 4.42, 22.9], [-0.02, 2.9, 23.2], [-2.49, 7.2, 7.07], [-0.73, 7.26, 7.2], [-3.43, 0.06, 7.2], [-5.82, 1.32, 7.2], [-0.0, 5.76, 8.09], [-0.0, 0.0, 8.44], [-6.71, 2.78, 9.44], [-1.54, 5.75, 9.44], [-6.7, 0.11, 9.44], [-2.49, -1.44, 10.3], [-0.0, 5.76, 10.86], [-3.25, 5.89, 11.69], [-0.98, 7.2, 11.69], [-3.25, -0.13, 11.69], [0.0, 8.64, 12.52], [-2.49, 7.2, 13.1], [-1.74, 5.63, 13.93], [-1.51, 0.0, 13.93], [-6.72, 3.01, 13.93], [0.0, 5.76, 14.75], [0.0, 8.64, 15.34], [-0.76, 4.45, 16.17], [-5.97, 1.44, 16.17], [-0.76, 7.07, 16.17], [-2.49, 7.2, 16.99], [0.0, 5.76, 17.58], [-1.73, -0.13, 18.39], [-4.01, -1.43, 18.39], [-1.74, 5.88, 18.4], [-0.0, 0.01, 19.23], [-2.49, 7.19, 19.78], [-0.78, 7.29, 20.67], [-3.43, -0.01, 20.63], [-5.77, 1.32, 20.62], [-7.47, 1.43, 21.64], [-7.46, -4.31, 22.0], [-6.74, 2.82, 22.89], [-1.55, 5.67, 22.91], [-6.64, 0.12, 22.87], [-2.48, 7.19, 22.92], [-1.84, 5.95, 56.95], [-3.08, 3.8, 55.28], [-4.33, 5.95, 53.3], [-1.84, 5.95, 51.66], [-3.08, 3.79, 49.96], [-4.33, 5.95, 48.27], [-1.84, 5.95, 46.63], [-3.09, 3.79, 44.64], [-4.33, 5.95, 42.97], [-1.84, 5.95, 39.92], [-3.08, 3.79, 38.25], [-4.33, 5.95, 36.26], [-1.84, 5.95, 34.62], [-3.08, 3.79, 32.93], [-4.33, 5.95, 31.23], [-1.89, 5.98, 29.55], [-3.18, 3.79, 27.54], [-4.33, 5.92, 25.89], [-5.58, -0.52, 56.95], [-6.82, -2.68, 55.28], [-0.59, 3.79, 53.3], [-5.58, -0.53, 51.66], [-6.82, -2.69, 49.96], [-0.59, 3.79, 48.27], [-5.58, -0.53, 46.63], [-6.83, -2.68, 44.64], [-0.59, 3.79, 42.97], [-5.58, -0.53, 39.92], [-6.82, -2.69, 38.25], [-0.59, 3.79, 36.26], [-5.58, -0.53, 34.62], [-6.82, -2.69, 32.93], [-0.59, 3.79, 31.23], [-5.61, -0.57, 29.59], [-6.83, -2.64, 27.61], [-0.56, 3.72, 25.93], [-1.84, 1.64, 56.95], [-3.08, -0.52, 55.28], [-4.33, 1.63, 53.3], [-1.84, 1.63, 51.66], [-3.08, -0.53, 49.96], [-4.33, 1.63, 48.27], [-1.84, 1.63, 46.63], [-3.09, -0.53, 44.64], [-4.33, 1.63, 42.97], [-1.84, 1.63, 39.92], [-3.08, -0.53, 38.25], [-4.33, 1.63, 36.26], [-1.84, 1.63, 34.62], [-3.08, -0.53, 32.93], [-4.33, 1.63, 31.23], [-1.83, 1.62, 29.59], [-3.0, -0.67, 27.62], [-4.42, 1.74, 25.84], [-5.58, 3.79, 56.95], [-6.82, 1.64, 55.28], [-0.59, 8.11, 53.3], [-5.58, 3.79, 51.66], [-6.82, 1.63, 49.96], [-0.59, 8.11, 48.27], [-5.58, 3.79, 46.63], [-6.83, 1.63, 44.64], [-0.59, 8.11, 42.97], [-5.58, 3.79, 39.92], [-6.82, 1.63, 38.25], [-0.59, 8.11, 36.26], [-5.58, 3.79, 34.62], [-6.82, 1.63, 32.93], [-0.59, 8.11, 31.23], [-5.56, 3.73, 29.56], [-6.77, 1.71, 27.55], [-0.61, 8.05, 25.9]], "largest_force_eV_per_A": 0.043}, "run_times": ["structure search with the learned potential PET-MAD and D3 (192 atoms): 414 s on 16 vCPUs (AMD EPYC).", "r²SCAN+rVV10 potentials and edges of a bulk crystal in our DFT code, 2 runs (9 to 10 atoms): 5 to 9 s each on 16 vCPUs (AMD EPYC).", "HSE06 band edges of a bulk crystal in our DFT code, 2 runs (9 to 10 atoms): 7 to 17 s each on 16 vCPUs (AMD EPYC).", "r²SCAN+rVV10 relaxation of a slab in our DFT code, 3 runs (72 to 192 atoms): 104 to 345 s each on 16 vCPUs (AMD EPYC, Intel Xeon).", "r²SCAN+rVV10 single point of a slab in our DFT code (192 atoms): 430 s on 60 vCPUs (Intel Xeon).", "r²SCAN+rVV10 single point of a slab in our DFT code, 2 runs (72 to 120 atoms): 121 to 136 s each on 16 vCPUs (Intel Xeon)."]}